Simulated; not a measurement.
{"formula": "Gd2O2(CN2)", "space_group": "P6_3/mmc", "property": "refractive index and optical absorption", "method": {"name": "r²SCAN by independent particles, moved to HSE06's gap, without excitons, local fields, phonons or spin–orbit coupling", "program": "dft", "known_error": "We have no test on magnets, and in our tests on 54 other crystals with direct gaps over 1.2 eV, it missed the refractive index measured below the gap by 3% on average."}, "notes": ["The remaining notes are on the crystal's structure and ground state.", "The gap in r²SCAN is typically 20 to 30% too narrow, by our tests.", "r²SCAN can choose the wrong magnetic order, or give one to a crystal that really has none."], "values": {"refractive_index_at_long_wavelengths": 1.99, "electronic_permittivity": 3.97, "refractive_index_at_589_nm": 2.03, "refractive_index_at_589_nm_by_polarisation": {"across c": 1.91, "along c": 2.25}, "birefringence_at_long_wavelengths": 0.312, "birefringence_at_589_nm": 0.342, "abbe_number": 35, "onset_of_direct_absorption_at_1_per_μm_eV": 5.13, "onset_above_band_gap_eV": 0.04, "onset_of_direct_absorption_at_10_per_μm_eV": 5.47, "direct_absorption_at_589_nm_per_μm": 0, "efficiency_of_an_ideal_solar_cell_0.5_μm_thick_by_direct_absorption_percent": 0.0}, "structure": {"cell": {"a": 3.778, "c": 16.463}, "sites": [["Gd", "4f", "1/3", "2/3", 0.0894], ["C", "2b", 0, 0, 0.25], ["O", "4f", "1/3", "2/3", 0.5514], ["N", "4e", 0, 0, 0.1754]], "relaxed_in": "r²SCAN", "starting_structure": "a guess, made by putting other elements into another crystal's structure, and relaxing or resizing it with learned potentials"}, "ground_state": {"method": "r²SCAN", "program": "dft", "energy_above_hull_meV_per_atom": 0, "magnetic_order": "antiferromagnetic"}, "notes_on_the_results": {"notes": ["Every transition is moved up by 0.94 eV, which makes the least direct gap 5.10 eV, as in HSE06. That is also its band gap, to within 0.02 eV.", "The transition across r²SCAN's least direct gap is weak: its Kane energy 2|p|²/m is 0.25 eV, as a mean over polarisations (0.00 across c and 0.74 along c). The first transition at that point whose mean Kane energy is 1 eV or more lies 1.53 eV higher.", "Some polarisation reaches 1 per μm at 5.10 eV, and at 5.33 eV all of them do, a spread of 0.23 eV. By axis, it is first reached at 5.24 eV across c and 5.10 eV along c.", "Up to 12 eV, the mean ε₂, smoothed by 0.1 eV, has peaks of 2.6 at 5.8 eV, 5.4 at 7.2 eV, 6.4 at 8.2 eV and 5.1 at 10.5 eV.", "In a magnet one shift for all transitions is crude, and those within an ion's own shell, which colour many such crystals, are missing. Local fields, which are strong in a molecule or a molecular ion, would lower the index most along its bonds, and can halve the birefringence, though they hardly changed a carbonate's. r²SCAN misplaces the f levels of Gd, so the transitions from or to them are unreliable.", "The onsets share the error of HSE06's gap. In our tests on crystals other than halides to which it gave 4 to 6 eV, HSE06 missed 14 measured band gaps by 0.4 eV on average, nearly always too narrow, and 28 edges of absorption by as much, either way."]}, "run_times": {"this_property": ["HSE06 single point with band energies (28 atoms, 18 k-points, bands at 9 k-points, spin-polarised): 1.7 min on 16 vCPUs (Intel Xeon).", "r²SCAN single point with independent-particle optics (28 atoms, 150 k-points, 306 bands, k·p interpolation between the k-points, spin-polarised): 4.2 min on 16 vCPUs (Intel Xeon).", "r²SCAN single point with independent-particle optics (28 atoms, 150 k-points, 1 k-point for the optics, 145 empty bands, spin-polarised): 60 s on 16 vCPUs (Intel Xeon).", "Together these used 1.8 vCPU-hours."]}}